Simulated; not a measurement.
{"property": "nucleation of a metal on a surface: a small cluster, flat against heaped", "metal": "Zn", "atoms": 5, "substrate": "Ru(0001), with a full layer of H in fcc hollows", "series": ["Zn clusters on Ru(0001), with a full layer of H in fcc hollows, by the number of atoms", "Clusters of 5 atoms on Ru(0001), with a full layer of H in fcc hollows, by the metal", "Clusters of 5 Zn atoms, by the substrate"], "slab": "The slab was cut from the bulk crystal, with 4 atomic layers. The lowest 2 are held at the bulk's places. Its cell has 80 atoms.", "method": "Plane-wave PAW DFT, with a dipole correction, a 3×3 k-mesh and 0.15 eV of Gaussian smearing, from which the energies are extrapolated to none. r²SCAN+rVV10 (cutoff 510 eV) chose the structures. RPBE (510 eV) and PBEsol (510 eV) relaxed those again wherever they give a value, with no wider search. All are on r²SCAN+rVV10's lattice. In the DFT code each final energy had a search for lower electronic states with collinear spins, which doesn't try every magnetic order. There is no spin–orbit, zero-point or thermal term, and no vibrations were calculated. The free atom is in each method's lowest state, which needn't be the real atom's.", "search": "The learned potentials PET-MAD-S v1.6.0 and PET-OMat-S v1.0.0 (with D3) and a third one relaxed 470 random, grown and altered starts, and any that split or came within 4.3 Å of its periodic image was dropped. r²SCAN+rVV10 at 450 eV on a 2×2 k-mesh shifted off Γ began to relax 27 of their low structures, and went on with 9, of which 4 had the full settings. A potential also chose some of the relaxations' steps, but every structure here ends on DFT's own forces (at most 0.06 eV/Å, or 0.08 in the other relaxed methods).", "definitions": "A cluster is heaped if an atom sits on top of others, or stands over 1.2 Å above one and clearly further from the slab, so an upright one counts. Any other is called flat, and can be tilted, puckered or even three-dimensional. Either may be a saddle. One under which a bond of the slab has parted counts apart, as reacted. Reactions, alloying and defects weren't searched for. But for their difference, the energies are of the lower of flat and heaped, and a positive binding is a gain.", "known_errors": "This method missed our own marks against measurements. In r²SCAN+rVV10, dimers' binding on metals had a median error of 47% (0.09 eV; always guessing the measured median gives 34%), too strong in 6 of 14, with the right sign in 10 of 11 changes over 0.1 eV. Lone atoms' binding, nearly all on metals, had a median error of 26% (0.53 eV; always guessing the measured median gives 15%), too strong in 21 of 26, with the right sign in 48 of 62 changes over 0.1 eV. Whether the flat cluster of six is the lower gave the observed wetting in 50 of 59 pairs, and wrongly said 'wets' in 9 and 'does not wet' in 0, while guessing that metals alone are wetted gets 50. No nitride, silica or passivated face was among these. A search of twice the effort from another seed, on 25 random pairs of this sort, ended over 0.1 eV lower for 8 of 129 structures and as much higher for 1 (by at most 1.2 eV, or 11% of that one's binding against free atoms). It found 6 forms that the first hadn't, and missed 3. With a denser mesh (and a metal one layer thicker) or a wider sheet, the binding per atom of 12 clusters of four against free atoms moved by at most 0.09 eV (2%). Heaped less flat moved by at most 0.11 eV (10% of its mean size), but for one case whose new search missed the lowest heap, by 2.0 eV.", "doubts": ["Some of these results are doubtful; see the notes after them."], "energies_eV": {"heaped less flat, for the whole cluster (positive if flat is lower)": {"r²SCAN+rVV10": 0.26, "RPBE": -0.03, "PBEsol": 0.4}, "binding per atom, against lone adatoms": {"r²SCAN+rVV10": 0.54, "PBEsol": 0.51}, "binding of the last atom, against a lone adatom": {"r²SCAN+rVV10": 0.69, "PBEsol": 0.67}, "energy per atom over the bulk metal": {"r²SCAN+rVV10": 0.44, "RPBE": 0.42, "PBEsol": 0.39}, "binding per atom, against free atoms": {"r²SCAN+rVV10": 1.25, "RPBE": 0.32, "PBEsol": 1.2}, "binding against two clusters, of 3 and 2 atoms": {"r²SCAN+rVV10": 0.6, "RPBE": 0.41}}, "agreement_on_the_sign": {"heaped less flat, for the whole cluster (positive if flat is lower)": "too close to tell, as a value is within 0.05 eV of zero", "binding per atom, against lone adatoms": "all 2 methods agree"}, "reacted_over_the_lowest_intact_in_r²SCAN+rVV10_eV": -0.03, "structures_in_r²SCAN+rVV10": {"surface_cell_ang": [[10.79, 0.0], [-5.39, 9.34]], "flat": {"shape": "planar", "raised_atoms": 0, "distances_between_neighbours_ang": [2.54, 2.54, 2.56, 2.56, 2.57, 2.63, 2.63], "each_atom's_nearest_in_the_slab_ang": ["H 2.02, H 2.10, Ru 2.65, Ru 2.69, Ru 2.81", "H 2.10, H 2.32, H 2.32, Ru 2.66, Ru 2.80, Ru 2.80", "H 2.02, H 2.10, Ru 2.65, Ru 2.69, Ru 2.81", "H 2.04, H 2.18, H 2.21, Ru 2.58, Ru 2.62, Ru 2.65", "H 2.04, H 2.18, H 2.21, Ru 2.58, Ru 2.62, Ru 2.64"], "heights_over_the_clean_slab's_highest_atom_but_H_ang": [2.22, 2.25, 2.22, 2.11, 2.11], "largest_move_of_a_slab_atom_but_H_ang": 0.12, "bader_charge_e": 1.48, "atoms'_Hirshfeld_moments_muB": [0.0, 0.0, 0.0, 0.0, 0.0], "moment_of_the_cell_muB": 0.0, "work_function_eV": 4.21, "binding_within_the_cluster_lifted_off_and_frozen_eV": 0.83, "binding_of_that_frozen_cluster_to_the_slab_eV": 5.41, "distance_to_its_periodic_image_ang": 5.7, "atoms_from_its_middle_ang": ["Zn 1.81 -0.44 0.04", "Zn -0.82 -0.47 0.07", "Zn 0.53 1.79 0.04", "Zn 0.51 -2.64 -0.07", "Zn -2.03 1.76 -0.07"], "nearest_slab_atoms_ang": ["H 1.85 2.88 -1.01", "H 3.42 0.16 -1.01", "H 0.50 -4.41 -1.07", "H -3.57 2.64 -1.07", "H 0.47 0.27 -1.41", "H 2.51 -2.46 -0.91", "H -0.88 3.40 -0.91", "H -1.53 -2.45 -0.91", "H -2.88 -0.10 -0.91", "Ru -0.89 1.06 -2.28", "Ru 0.47 -1.29 -2.28", "Ru 1.83 -3.60 -2.12", "Ru -2.20 3.39 -2.12", "Ru -3.55 1.06 -2.12", "Ru -0.86 -3.60 -2.12", "Ru 3.19 -1.27 -2.06", "Ru 0.49 3.40 -2.06", "Ru -2.20 -1.27 -2.06", "Ru 1.89 1.09 -2.18", "H 3.04 -4.48 -1.12", "H 4.56 -2.00 -1.12", "H 0.55 4.95 -1.12", "H -2.16 -4.44 -1.16", "H -4.92 0.35 -1.16"]}, "heaped": {"shape": "three-dimensional", "raised_atoms": 1, "distances_between_neighbours_ang": [2.37, 2.41, 2.49, 2.55, 2.61, 2.68, 3.12], "each_atom's_nearest_in_the_slab_ang": ["H 2.02, H 2.04, H 2.06, Ru 2.72, Ru 2.72, Ru 2.77", "H 2.10, H 2.19, H 2.25, Ru 2.55", "H 1.89, Ru 2.59, Ru 2.74, Ru 2.89", "H 2.63", "H 2.08, H 2.11, H 2.16, Ru 2.64, Ru 2.65, Ru 2.83"], "heights_over_the_clean_slab's_highest_atom_but_H_ang": [2.27, 2.57, 2.26, 3.47, 2.22], "largest_move_of_a_slab_atom_but_H_ang": 0.08, "bader_charge_e": 1.35, "atoms'_Hirshfeld_moments_muB": [0.0, 0.0, 0.0, 0.0, 0.0], "moment_of_the_cell_muB": 0.0, "work_function_eV": 4.23, "binding_within_the_cluster_lifted_off_and_frozen_eV": 0.8, "binding_of_that_frozen_cluster_to_the_slab_eV": 5.18, "distance_to_its_periodic_image_ang": 6.7, "atoms_from_its_middle_ang": ["Zn 0.28 2.29 -0.29", "Zn -2.31 -0.55 0.01", "Zn 1.84 0.11 -0.30", "Zn -0.24 0.17 0.91", "Zn 0.42 -2.02 -0.34"], "nearest_slab_atoms_ang": ["H 3.12 0.85 -1.47", "H 0.17 0.77 -1.62", "H -1.09 3.26 -1.45", "H 1.67 3.24 -1.47", "H -1.12 -1.44 -1.60", "H -2.43 0.88 -1.52", "H 0.33 -3.81 -1.43", "H 2.34 -1.86 -1.31", "H -3.74 -1.46 -1.47", "Ru -2.45 -0.68 -2.53", "Ru 2.99 -0.70 -2.48", "Ru 0.30 -0.69 -2.61", "Ru 1.64 -3.02 -2.47", "Ru 1.67 1.65 -2.54", "Ru -1.09 1.67 -2.56", "Ru 0.29 3.99 -2.48", "Ru -1.05 -3.04 -2.52", "H 4.37 -1.41 -1.52", "H 2.94 -3.86 -1.52"]}, "reacted": {"shape": "three-dimensional", "distances_between_neighbours_ang": [2.42, 2.46, 2.51, 2.56, 2.61, 2.62, 3.01], "each_atom's_nearest_in_the_slab_ang": ["H 2.62, H 2.85", "H 1.93, H 2.16, Ru 2.63, Ru 2.69, Ru 2.85", "H 2.36, Ru 2.60, Ru 2.62, Ru 2.66", "H 1.76, Ru 2.72, Ru 2.73, Ru 2.78", "H 2.03, H 2.06, H 2.15, Ru 2.64, Ru 2.66, Ru 2.76"], "heights_over_the_clean_slab's_highest_atom_but_H_ang": [3.31, 2.24, 2.11, 2.29, 2.19], "slab_bonds_parted": {"H–Ru": 3}, "largest_move_of_a_slab_atom_but_H_ang": 0.17, "bader_charge_e": 1.37, "atoms'_Hirshfeld_moments_muB": [0.0, 0.0, 0.0, 0.0, 0.0], "moment_of_the_cell_muB": 0.0, "work_function_eV": 4.3, "distance_to_its_periodic_image_ang": 6.7, "atoms_from_its_middle_ang": ["Zn -0.36 -0.20 0.88", "Zn 0.85 1.65 -0.19", "Zn -0.66 -2.28 -0.32", "Zn 1.92 -0.74 -0.14", "Zn -1.76 1.56 -0.24"], "nearest_slab_atoms_ang": ["H 3.36 -1.67 -0.54", "H 2.13 2.57 -1.31", "H 0.64 -0.02 -1.54", "H -2.00 -0.04 -1.45", "H -3.29 2.43 -1.31", "H -0.60 3.13 -1.16", "H 1.48 -2.60 -1.25", "H 3.52 0.18 -1.41", "Ru -1.96 -1.55 -2.45", "Ru -0.62 -3.84 -2.42", "Ru 0.74 3.16 -2.34", "Ru -0.61 0.82 -2.49", "Ru -1.94 3.16 -2.35", "Ru 0.75 -1.56 -2.45", "Ru 2.13 0.85 -2.42", "Ru 3.44 -1.52 -2.26", "Ru -3.31 0.83 -2.40", "H -3.30 -2.27 -1.38", "H -1.89 -4.62 -1.39", "H 0.71 -4.65 -1.42", "H 0.81 4.72 -1.39", "H -2.02 4.73 -1.37"]}}, "lone_adatom": {"binding_against_the_free_atom_eV": {"r²SCAN+rVV10": 0.7, "PBEsol": 0.69}, "in_r²SCAN+rVV10": {"each_atom's_nearest_in_the_slab_ang": ["H 1.98, H 1.98, H 1.98, Ru 2.61, Ru 2.61, Ru 2.61"], "heights_over_the_clean_slab's_highest_atom_but_H_ang": [2.09], "largest_move_of_a_slab_atom_but_H_ang": 0.05, "bader_charge_e": 0.46, "atoms'_Hirshfeld_moments_muB": [0.0], "moment_of_the_cell_muB": 0.0, "work_function_eV": 4.58}}, "free_atom's_unpaired_electrons": {"r²SCAN+rVV10": 0.0, "RPBE": 0.0, "PBEsol": 0.0}, "bulk_metal_cohesive_energy_eV": {"r²SCAN+rVV10": 1.69, "RPBE": 0.74, "PBEsol": 1.58}, "clean_slab_in_r²SCAN+rVV10": {"work_function_eV": 5.06}, "other_runs": "Those of the lone adatom, the clean slab and the other references are in this pair's record of two atoms, and each smaller cluster's in its own.", "notes_on_the_results": {"doubts": ["With 4 and 5 Zn a learned potential gave a lower structure that came too near its periodic image, such as an endless chain, so a larger cell may hold a lower and longer shape."]}, "run_times": ["relaxations with a learned potential, and not DFT, 5 runs (85 atoms): 1 to 20 s each on one shared H100.", "search for a cluster's structures on the learned potential PET-MAD-S v1.6.0 (85 atoms): 353 s on 8 vCPUs (Intel Xeon).", "search for a cluster's structures on the learned potential PET-OMat-S v1.0.0 (85 atoms): 231 s on 8 vCPUs (Intel Xeon).", "r²SCAN+rVV10 points of a first look at a cluster, in the DFT code, 12 runs (85 atoms): 10 to 16 s each on one H100.", "r²SCAN+rVV10 points of a first look at a cluster (first steps chosen on PET-OMat-S v1.0.0, corrected to them), in the DFT code, 6 runs (85 atoms): 16 to 19 s each on one H100.", "r²SCAN+rVV10 points of a first look at a cluster (first steps chosen on PET-MAD-S v1.6.0, corrected to them), in the DFT code, 9 runs (85 atoms): 18 to 29 s each on one H100.", "r²SCAN+rVV10 points that relax a cluster (first steps chosen on PET-MAD-S v1.6.0, corrected to them), in the DFT code, 3 runs (85 atoms): 15 to 20 s each on one H100.", "r²SCAN+rVV10 points that relax a cluster (first steps chosen on PET-OMat-S v1.0.0, corrected to them), in the DFT code, 2 runs (85 atoms): 16 to 19 s each on one H100.", "r²SCAN+rVV10 points that relax a cluster, with the search for lower states (first steps chosen on PET-MAD-S v1.6.0, corrected to them), in the DFT code, 2 runs (85 atoms): 50 to 54 s each on one H100.", "r²SCAN+rVV10 points that relax a cluster, with the search for lower states (first steps chosen on PET-OMat-S v1.0.0, corrected to them), in the DFT code (85 atoms): 48 s on one H100.", "r²SCAN+rVV10 points that relax a cluster, with the search for lower states, in the DFT code (85 atoms): 42 s on one H100.", "RPBE points that relax a cluster, with the search for lower states (first steps chosen on PET-MAD-S v1.6.0, corrected to them), in the DFT code (85 atoms): 35 s on one H100.", "PBEsol points that relax a cluster, with the search for lower states (first steps chosen on PET-MAD-S v1.6.0, corrected to them), in the DFT code (85 atoms): 34 s on one H100.", "r²SCAN+rVV10 single points of a cluster lifted off its slab, with the search for lower states, in the DFT code, 2 runs (5 atoms): 11 to 13 s each on one H100.", "RPBE points that relax a cluster, with the search for lower states (first steps chosen on PET-OMat-S v1.0.0, corrected to them), in the DFT code (85 atoms): 33 s on one H100.", "PBEsol points that relax a cluster, with the search for lower states (first steps chosen on PET-OMat-S v1.0.0, corrected to them), in the DFT code (85 atoms): 45 s on one H100."]}